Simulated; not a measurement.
{"formula": "RaHgBr4", "space_group": "I4_1/amd", "property": "band gap", "method": {"name": "HSE06, without phonons or spin–orbit coupling, but for the values that name the coupling", "program": "dft", "known_error": "In our tests on 150 semiconductors to which it gave 1 to 4 eV, HSE06 missed the measured gap by 0.3 eV on average, and was up to about 1 eV too narrow in ionic ones."}, "notes": ["The change that spin–orbit coupling makes to the gap is from HSE06 made self-consistent with it.", "In our tests on 16 gaps under 4 eV, HSE06 with the coupling was 0.2 eV narrower than measured on average, and it can be 1 eV narrower in an ionic crystal.", "Coordinates of k are in the reciprocal axes of the conventional cell.", "The remaining notes are on the crystal's structure and ground state.", "Nearly all the compounds of Ra from which the hull is built are copies of like elements' compounds, so a missing competing phase is likelier than usual."], "structure": {"origin_choice": 2, "cell": {"a": 10.473, "c": 9.225}, "sites": [["Ra", "4a", 0, 0.75, 0.125], ["Hg", "4b", 0, 0.25, 0.375], ["Br", "16h", 0, 0.0649, 0.1819]], "relaxed_in": "r²SCAN+rVV10", "starting_structure": "a guess, made by putting other elements into a known structure and scaling its cell"}, "values": {"band_gap_eV": 3.46, "gap_type": "indirect, but nearly direct", "valence_top_at": "zone-boundary point k = (1, 0, 0)", "conduction_bottom_at": "Γ", "least_direct_gap_eV": 3.48, "least_direct_gap_at": "Γ", "band_gap_with_spin_orbit_eV": 3.28, "gap_type_with_spin_orbit": "direct, or nearly so", "least_direct_gap_with_spin_orbit_eV": 3.28}, "ground_state": {"method": "r²SCAN+rVV10", "program": "dft", "energy_above_hull_meV_per_atom": 94, "band_gap_eV": 2.75, "band_gap_with_spin_orbit_eV": 2.6, "magnetic_order": "none"}, "run_times": {"this_property": ["HSE06 single point with band energies (12 atoms, 3×3×3 k-mesh, bands at 5 k-points): 26 s on 32 vCPUs (Intel Xeon).", "HSE06 single point (12 atoms, 2×2×2 k-mesh): 17 s on 16 vCPUs (Intel Xeon).", "HSE06+SOC single point (12 atoms, 2×2×2 k-mesh): 3.3 min on 32 vCPUs (Intel Xeon).", "Together these used 2.1 vCPU-hours."]}}